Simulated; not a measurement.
{"material": "I4/mmm BaO₂(001) on R3m MoS₂(0001)", "family": "junctions of semiconductors and insulators", "design": {"substrate": "MoS2 R3m", "film": "BaO2", "fit": 1}, "method": "One abrupt interface between two stoichiometric slabs in vacuum, at 0 K, with the film strained to the substrate. Each crystal was relaxed beforehand in r²SCAN+rVV10 in VASP. The learned potential PET-MAD ranked its faces and endings, and with D3 chose the arrangement, and but for a ferromagnet set the film's thinning and inner displacements and each slab's far face, which DFT holds as they are. r²SCAN+rVV10 in our DFT code (PAW, 480 eV, dipole correction) relaxed up to 6 Å on each side of the interface, and the same atoms of each slab alone, for up to three pairs of endings. The values are those of the pair with the highest work of separation less what its two cuts cost in the potential. Band edges are those of the unstrained bulk crystals in HSE06, plus any spin–orbit shift from r²SCAN in VASP, lined up by the atoms' potentials in each slab's middle, and followed to the interface along any field there.", "check_against_measurements": {"summary": "The valence offsets were compared with published measurements on 103 pairs, whatever face was measured, and the conduction offsets on 40, many of them derived from measured gaps. They were 0.91 and 0.93 eV off (root mean square). Half of the valence offsets were within 0.38 eV, but 19 missed by over 1 eV, and the worst by 3.9 eV. Sorted afterwards, those with a face that is said to be made neutral by a partly filled plane, or with a warning of a field, did no better than predicting no change, and those with a gap of over 6 eV were about 1.2 eV off. The work and the dipole are unchecked. About a fifth of the library was added after this comparison: most of its magnets, ordered alloys and semimetals, every crystal of over 24 atoms, and those with Pr, Nd or a noble gas.", "properties": {"valence offset": {"bar": "missed, with a mean error in a change of 0.92 eV, against a bar of 0.35 and 1.76 for predicting no change", "least_change_taken_as_resolved": "0.95 eV"}, "conduction offset": {"bar": "missed, with a mean error in a change of 0.70 eV, against a bar of 0.35 and 1.42 for predicting no change", "least_change_taken_as_resolved": "0.95 eV"}}}, "known_limit": "Our DFT code often warns that a k-mesh, which is shifted off Γ, lacks the crystal's symmetry. For 107 bulk crystals with that warning, the HSE06 gaps were within 0.1 eV of VASP's. Its effect on the slabs is untested.", "warnings": ["Nothing tests whether the two crystals would react, or whether this interface could be grown. Other faces, endings or oxygen contents can give very different values."], "substrate": {"formula": "MoS2", "space_group": "R3m", "lattice_lengths_A": [3.178, 3.178, 18.608], "face": "(0001)", "cells_in_the_ending": 1, "outer_planes_before_relaxing": "S, Mo at 1.6 Å", "hse06_gap_eV": 1.41, "spin_orbit_coupling_included": true, "bare_ionisation_energy_eV": 5.74, "bare_electron_affinity_eV": 4.33}, "film": {"formula": "BaO2", "space_group": "I4/mmm", "lattice_lengths_A": [3.79, 3.79, 6.813], "face": "(001)", "cells_in_the_ending": 1, "outer_planes_before_relaxing": "O, Ba at 0.7 Å, O at 1.5 Å", "hse06_gap_eV": 3.86, "spin_orbit_coupling_included": true, "bare_ionisation_energy_eV": 5.58, "bare_electron_affinity_eV": 1.72}, "fit": "3 cells of BaO₂(001) on 5 of MoS₂(0001), with [110] along [10-10], in 43.7 Å² and 114 atoms; the film is strained by +2.7% and −1.2% in the plane and +0.0% along its normal", "values": {"valence_offset_eV": -0.26, "conduction_offset_eV": 2.19, "work_of_separation_J_per_m2": 0.4, "shortest_distance_across_A": 2.99, "interface_dipole_eV": -0.42, "alignment": "straddling (type I), with the lower conduction edge in MoS₂ and the higher valence edge in MoS₂"}, "standard_errors": {}, "definitions": {"valence_offset_eV": "The film's valence edge less the substrate's.", "conduction_offset_eV": "The film's conduction edge less the substrate's.", "work_of_separation_J_per_m2": "The energy to part the interface into two relaxed slabs, with the film still strained.", "shortest_distance_across_A": "The shortest distance between an atom of the substrate and one of the film.", "interface_dipole_eV": "How far joining raises the film's levels against the substrate's, from where a common vacuum level puts them."}, "search": ["the learned potential PET-MAD, with D3's dispersion, relaxed 32 placings, and has a work of separation of 0.51 J/m² for this one", "MoS₂ ends, before relaxing and in one cell of its face, in S, Mo at 1.6 Å", "BaO₂ ends, before relaxing and in one cell of its face, in O, Ba at 0.7 Å, O at 1.5 Å"], "other_endings": [], "bonding": "shortest distance across 2.99 Å (O–S, the film's atom first); contacts within 1.17 times their covalent radii and 0.7 Å of both atoms' shortest: Ba–S 6.9 per nm² at 3.68–3.72 Å", "structure": {"cell_A": [[0.0, 5.504, 0.0], [-7.944, -2.752, 0.0], [0.0, 0.0, 56.0]], "symbols": "S Mo S S Mo S S Mo S S Mo S S Mo S S Mo S S Mo S S Mo S S Mo S S Mo S S Mo S S Mo S S Mo S S Mo S S Mo S S Mo S S Mo S S Mo S S Mo S S Mo S O Ba O O Ba O O Ba O O Ba O O Ba O O Ba O O Ba O O Ba O O Ba O O Ba O O Ba O O Ba O O Ba O O Ba O O Ba O O Ba O O Ba O O Ba O", "substrate_atoms": 60, "positions_from_the_learned_potential_A": [[-4.77, 0.93, 6.64], [-4.77, 2.76, 8.19], [-4.77, 0.93, 9.75], [-6.36, 0.0, 12.78], [-6.36, 1.83, 14.34], [-6.36, 0.0, 15.89], [-6.36, 1.83, 18.98], [-4.77, 0.92, 20.54], [-6.36, 1.83, 22.09], [-4.76, 0.89, 25.11], [-4.76, 2.72, 26.66], [-4.76, 0.88, 28.21], [-1.59, 0.93, 6.64], [-1.59, 2.76, 8.19], [-1.59, 0.93, 9.75], [-3.18, 0.0, 12.78], [-3.18, 1.83, 14.34], [-3.18, 0.0, 15.89], [-3.18, 1.83, 18.98], [-1.59, 0.92, 20.54], [-3.18, 1.83, 22.09], [-1.58, 0.9, 25.1], [-1.58, 2.73, 26.66], [-1.58, 0.9, 28.21], [-3.18, 3.68, 6.64], [-3.18, 0.01, 8.19], [-3.18, 3.68, 9.75], [-4.77, 2.75, 12.78], [-4.77, -0.92, 14.34], [-4.77, 2.75, 15.89], [-4.77, -0.92, 18.98], [-3.18, 3.67, 20.54], [-4.77, -0.92, 22.09], [-3.17, 3.64, 25.11], [-3.17, -0.03, 26.66], [-3.17, 3.64, 28.21], [-6.36, -1.83, 6.64], [-6.36, 0.01, 8.19], [-6.36, -1.82, 9.75], [-0.0, 0.0, 12.78], [-0.0, 1.83, 14.34], [-7.94, -2.75, 15.89], [-0.0, 1.83, 18.98], [-6.36, -1.83, 20.54], [-7.94, -0.92, 22.09], [-6.35, -1.85, 25.11], [-6.35, -0.02, 26.66], [-6.35, -1.85, 28.21], [-0.0, 3.68, 6.64], [-0.0, 0.01, 8.19], [-0.0, 3.68, 9.75], [-1.59, 2.75, 12.78], [-1.59, 4.59, 14.34], [-1.59, 2.75, 15.89], [-1.59, 4.59, 18.98], [-0.0, 3.67, 20.54], [-1.59, 4.59, 22.09], [-7.94, 0.9, 25.11], [-7.94, 2.74, 26.66], [-7.94, 0.91, 28.21], [-2.58, 2.29, 49.36], [-2.58, -0.46, 48.6], [-2.58, 2.3, 47.87], [-2.58, -0.45, 45.98], [-2.58, 2.3, 45.23], [-2.58, -0.45, 44.5], [-2.58, 2.3, 42.58], [-2.58, -0.45, 41.83], [-2.58, 2.3, 41.09], [-2.58, -0.45, 39.17], [-2.58, 2.31, 38.43], [-2.58, -0.45, 37.68], [-2.58, 2.3, 35.76], [-2.58, -0.45, 35.0], [-2.59, 2.31, 34.29], [-2.58, -0.44, 32.42], [-2.59, 2.29, 31.6], [-2.59, -0.46, 30.94], [-7.88, 2.29, 49.36], [-7.88, -0.46, 48.6], [-7.88, 2.3, 47.87], [-7.88, -0.45, 45.98], [-7.88, 2.3, 45.23], [-7.88, -0.45, 44.5], [-7.88, 2.3, 42.58], [-7.88, -0.45, 41.83], [-7.88, 2.3, 41.09], [-7.88, -0.45, 39.17], [-7.88, 2.31, 38.43], [-7.88, -0.45, 37.68], [-7.88, 2.3, 35.76], [-7.88, -0.45, 35.0], [-7.88, 2.3, 34.29], [-7.88, -0.46, 32.42], [-7.88, 2.29, 31.6], [-7.88, -0.45, 30.94], [-5.23, -0.46, 49.36], [-5.23, 2.29, 48.6], [-5.23, -0.45, 47.87], [-5.23, 2.3, 45.98], [-5.23, -0.45, 45.23], [-5.23, 2.3, 44.5], [-5.23, -0.45, 42.58], [-5.23, 2.31, 41.83], [-5.23, -0.45, 41.09], [-5.23, 2.3, 39.17], [-5.23, -0.45, 38.43], [-5.23, 2.3, 37.68], [-5.23, -0.45, 35.76], [-5.23, 2.3, 35.0], [-5.23, -0.44, 34.29], [-5.23, 2.32, 32.42], [-5.23, -0.46, 31.6], [-5.24, 2.3, 30.94]], "relaxed_positions_A": [[-4.77, 0.93, 6.64], [-4.77, 2.76, 8.19], [-4.77, 0.93, 9.75], [-6.36, 0.0, 12.78], [-6.36, 1.83, 14.34], [-6.36, 0.0, 15.89], [-6.36, 1.83, 18.98], [-4.77, 0.92, 20.54], [-6.36, 1.83, 22.09], [-4.76, 0.91, 25.15], [-4.76, 2.74, 26.71], [-4.76, 0.9, 28.26], [-1.59, 0.93, 6.64], [-1.59, 2.76, 8.19], [-1.59, 0.93, 9.75], [-3.18, 0.0, 12.78], [-3.18, 1.83, 14.34], [-3.18, 0.0, 15.89], [-3.18, 1.83, 18.98], [-1.59, 0.92, 20.54], [-3.18, 1.83, 22.09], [-1.59, 0.91, 25.15], [-1.59, 2.75, 26.7], [-1.59, 0.92, 28.26], [-3.18, 3.68, 6.64], [-3.18, 0.01, 8.19], [-3.18, 3.68, 9.75], [-4.77, 2.75, 12.78], [-4.77, -0.92, 14.34], [-4.77, 2.75, 15.89], [-4.77, -0.92, 18.98], [-3.18, 3.67, 20.54], [-4.77, -0.92, 22.09], [-3.18, 3.66, 25.15], [-3.17, -0.01, 26.71], [-3.18, 3.66, 28.26], [-6.36, -1.83, 6.64], [-6.36, 0.01, 8.19], [-6.36, -1.82, 9.75], [0.0, 0.0, 12.78], [0.0, 1.83, 14.34], [-7.94, -2.75, 15.89], [0.0, 1.83, 18.98], [-6.36, -1.83, 20.54], [-7.94, -0.92, 22.09], [-6.35, -1.84, 25.15], [-6.35, -0.01, 26.7], [-6.35, -1.84, 28.26], [-0.0, 3.68, 6.64], [-0.0, 0.01, 8.19], [-0.0, 3.68, 9.75], [-1.59, 2.75, 12.78], [-1.59, 4.59, 14.34], [-1.59, 2.75, 15.89], [-1.59, 4.59, 18.98], [0.0, 3.67, 20.54], [-1.59, 4.59, 22.09], [-7.94, 0.91, 25.15], [-7.94, 2.75, 26.7], [-7.94, 0.92, 28.26], [-2.59, 2.28, 49.37], [-2.59, -0.47, 48.62], [-2.59, 2.29, 47.88], [-2.59, -0.46, 45.99], [-2.59, 2.29, 45.24], [-2.58, -0.46, 44.51], [-2.58, 2.29, 42.59], [-2.58, -0.46, 41.85], [-2.58, 2.29, 41.1], [-2.58, -0.46, 39.19], [-2.58, 2.3, 38.44], [-2.58, -0.46, 37.69], [-2.58, 2.29, 35.78], [-2.58, -0.46, 35.04], [-2.58, 2.3, 34.3], [-2.58, -0.45, 32.4], [-2.58, 2.29, 31.67], [-2.59, -0.46, 30.92], [-7.88, 2.28, 49.37], [-7.88, -0.47, 48.62], [-7.88, 2.29, 47.88], [-7.88, -0.46, 45.99], [-7.88, 2.29, 45.24], [-7.88, -0.46, 44.51], [-7.88, 2.29, 42.59], [-7.88, -0.46, 41.85], [-7.88, 2.29, 41.1], [-7.88, -0.46, 39.19], [-7.88, 2.3, 38.44], [-7.88, -0.46, 37.69], [-7.88, 2.29, 35.78], [-7.88, -0.46, 35.04], [-7.88, 2.29, 34.3], [-7.88, -0.48, 32.4], [-7.88, 2.29, 31.67], [-7.88, -0.45, 30.91], [-5.23, -0.47, 49.37], [-5.23, 2.28, 48.62], [-5.24, -0.46, 47.88], [-5.24, 2.29, 45.99], [-5.23, -0.46, 45.24], [-5.23, 2.29, 44.51], [-5.23, -0.46, 42.59], [-5.23, 2.3, 41.85], [-5.23, -0.46, 41.1], [-5.23, 2.29, 39.19], [-5.23, -0.46, 38.44], [-5.23, 2.29, 37.69], [-5.23, -0.46, 35.78], [-5.23, 2.29, 35.04], [-5.23, -0.45, 34.3], [-5.23, 2.31, 32.4], [-5.23, -0.46, 31.67], [-5.23, 2.29, 30.92]], "largest_force_eV_per_A": 0.058}, "run_times": ["structure search with the learned potential PET-MAD and D3 (114 atoms): 219 s on 16 vCPUs (Intel Xeon).", "r²SCAN+rVV10 potentials and edges of a bulk crystal in our DFT code, 2 runs (3 atoms): 4 to 9 s each on 16 vCPUs (AMD EPYC, Intel Xeon).", "HSE06 band edges of a bulk crystal in our DFT code, 2 runs (3 atoms): 8 to 17 s each on 16 vCPUs (AMD EPYC).", "r²SCAN+rVV10 relaxation of a slab in our DFT code, 3 runs (54 to 114 atoms): 30 to 480 s each on 16 vCPUs (Intel Xeon).", "r²SCAN+rVV10 single point of a slab in our DFT code, 3 runs (54 to 114 atoms): 36 to 121 s each on 16 vCPUs (AMD EPYC, Intel Xeon)."]}